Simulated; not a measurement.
{"material": "I-4 Ni₃P(110) on Fm-3m GeTe(100)", "family": "metals on semiconductors and insulators", "design": {"substrate": "GeTe Fm-3m", "film": "Ni3P", "fit": 1}, "method": "One abrupt interface between two stoichiometric slabs in vacuum, at 0 K, with the film strained to the substrate. Indices are on the axes of each space group's standard setting. Each crystal was relaxed beforehand in r²SCAN+rVV10 in VASP. The learned potential PET-MAD ranked its faces and endings, and with D3 chose the arrangement, and but for magnetic metals and some other magnets set the film's thinning and inner displacements and each slab's far face, which DFT holds as they are. r²SCAN+rVV10 in our DFT code (PAW, 480 eV, dipole correction) relaxed up to 6 Å on each side of the interface, and the same atoms of each slab alone, for up to three pairs of endings. The values are those of the pair with the highest work of separation less the cost of its two cuts, which is the potential's less what the bare slabs gain in DFT. Band edges are those of the unstrained bulk crystals in HSE06, plus any spin–orbit shift from r²SCAN in VASP, lined up by the atoms' potentials in each slab's middle, and followed to the interface along any field there.", "check_against_measurements": {"summary": "The barriers were compared with published measurements on 249 pairs, whatever face was measured and with a pair's two barriers related by its measured gap, and were 0.45 eV off for electrons and 0.53 for holes (root mean square), with the largest misses on wide gaps. Their differences between two substrates under one metal beat predicting none, though for electrons only narrowly without the gaps of over 5 eV, but those between two metals on one substrate didn't: they were 0.44 eV off against 0.38, though 70% of those measured at 0.2 eV or more had the right sign. The works were compared with those of 62 pairs, mostly from liquid drops on ceramics or glass and then raised by 28% (the median by which the solid metals' calculated surface energies exceed their liquids' measured surface tensions), and were 0.76 J/m² too high on average, most of all on nitrides, SiC and diamond, and their differences were worse than predicting none (1.04 against 0.54 J/m²). The dipole is unchecked. Where two metals' barriers were calculated to differ by 0.65 eV or more, the measured difference was typically a third of that, so a ranking of metals is the calculation's, and may not hold in real contacts. The 25 electron barriers that were calculated at 0.6 eV or less, with 1.5 eV or more for holes, were 0.5 eV too low on average. About a fifth of the library was added after this comparison: most of its magnets, ordered alloys and semimetals, every crystal of over 24 atoms, and those with Pr, Nd or a noble gas. Eleven electron barriers with those metals, seven of them Cr's, were then 0.77 eV off, or 0.43 without Cr on BN, which was 2.2 eV too low. Three more were stopped unfinished.", "properties": {"electron barrier": {"bar": "missed, with an error in a change of substrate of 0.63 eV, against a bar of 0.40 and 1.31 for predicting no change", "least_change_taken_as_resolved": "0.65 eV"}, "hole barrier": {"bar": "missed, with an error in a change of substrate of 0.80 eV, against a bar of 0.40 and 1.71 for predicting no change", "least_change_taken_as_resolved": "0.8 eV"}}, "failed": {"a barrier's change between two metals on one substrate": "an error of 0.44 eV, against a bar of 0.40 and 0.38 for predicting no change", "work of separation": "an error in a change of 1.04 J/m², against a bar of 0.45 and 0.54 for predicting no change"}}, "known_limit": "Against measurements of liquid metals on crystals with a gap, this method's works of separation did worse than predicting no change. They are those of ideal, clean faces, and can be many times the measured ones, above all on diamond, SiC and nitrides. Our DFT code often warns that a k-mesh, which is shifted off Γ, lacks the crystal's symmetry. For 107 bulk crystals with that warning, the HSE06 gaps were within 0.1 eV of VASP's. Its effect on the slabs is untested.", "warnings": ["Spin–orbit coupling may close or invert GeTe's gap, which these edges don't allow for, so they may be out by a few tenths of an eV.", "Nothing tests how far the two crystals would react in time, or whether this interface could be grown. Other faces, endings or oxygen contents can give very different values."], "caution": "Some of these results are doubtful; see the notes after them.", "substrate": {"formula": "GeTe", "space_group": "Fm-3m", "lattice_lengths_A": [5.945, 5.945, 5.945], "face": "(100)", "cells_in_the_ending": 1, "outer_planes_before_relaxing": "GeTe, GeTe at 3.0 Å", "on_the_relaxed_bare_face": "each element's outermost atom lies at a depth of 0.0 Å for Te and 0.2 Å for Ge", "hse06_gap_eV": 0.28, "r2scan_rvv10_gap_without_spin_orbit_coupling_eV": 0.12, "spin_orbit_coupling_included": true, "bare_ionisation_energy_eV": 4.28, "bare_electron_affinity_eV": 4.0}, "film": {"formula": "Ni3P", "space_group": "I-4", "lattice_lengths_A": [8.844, 8.844, 4.317], "face": "(110)", "cells_in_the_ending": 1, "outer_planes_before_relaxing": "Ni₂, NiP at 0.4 Å, P at 1.0 Å, Ni at 1.3 Å", "on_the_relaxed_bare_face": "each element's outermost atom lies at a depth of 0.0 Å for Ni and 0.2 Å for P", "note": "The lattice lengths are the unstrained crystal's, and the bare levels the strained film's.", "bare_work_function_eV": 4.89}, "fit": "2 cells of Ni₃P(110) on 3 of GeTe(100), with [001] along [011], in 53.0 Å² and 112 atoms; the film is strained by +0.8% and −2.6% in the plane and +1.3% along its normal", "values": {"electron_barrier_eV": 0.33, "hole_barrier_eV": -0.04, "work_of_separation_J_per_m2": 1.47, "shortest_distance_across_A": 2.36, "interface_dipole_eV": 0.56}, "standard_errors": {"electron_barrier_eV": 0.2, "hole_barrier_eV": 0.2, "interface_dipole_eV": 0.2}, "definitions": {"electron_barrier_eV": "The substrate's conduction edge less the Fermi level.", "hole_barrier_eV": "The Fermi level less the substrate's valence edge.", "work_of_separation_J_per_m2": "The energy to part the interface into two relaxed slabs, with the film still strained.", "shortest_distance_across_A": "The shortest distance between an atom of the substrate and one of the film.", "interface_dipole_eV": "How far joining raises the film's levels against the substrate's, from where a common vacuum level puts them.", "standard_errors": "Rough allowances for tied endings, a field in a slab, charge in r²SCAN's bands or a semimetal's gap on the k-mesh. They aren't statistical, and leave out the method's own error."}, "search": ["the learned potential PET-MAD, with D3's dispersion, relaxed 32 placings, and has a work of separation of 1.58 J/m² for this one", "GeTe ends, before relaxing and in one cell of its face, in GeTe, GeTe at 3.0 Å", "Ni₃P ends, before relaxing and in one cell of its face, in Ni₂, NiP at 0.4 Å, P at 1.0 Å, Ni at 1.3 Å"], "other_endings": [], "bonding": "shortest distance across 2.36 Å (Ni–Ge, the film's atom first); contacts within 1.17 times their covalent radii and 0.7 Å of both atoms' shortest: Ni–Ge 5.7 per nm² at 2.36–2.42 Å, Ni–Te 5.7 per nm² at 2.54–2.58 Å", "structure": {"cell_A": [[4.204, 0.0, 0.0], [0.0, 12.611, 0.0], [0.0, 0.0, 48.0]], "symbols": "Ge Te Ge Te Ge Te Ge Te Ge Te Ge Te Ge Te Ge Te Ge Te Ge Te Ge Te Ge Te Ge Te Ge Te Ge Te Ge Te Ge Te Ge Te Ge Te Ge Te Ge Te Ge Te Ge Te Ge Te Ni Ni P Ni P Ni Ni Ni Ni Ni Ni P Ni P Ni Ni Ni Ni P Ni P Ni Ni Ni Ni Ni Ni P Ni P Ni Ni Ni Ni P Ni P Ni Ni Ni Ni Ni Ni P Ni P Ni Ni Ni Ni P Ni P Ni Ni Ni Ni Ni Ni P Ni P Ni Ni", "substrate_atoms": 48, "positions_from_the_learned_potential_A": [[2.1, 2.27, 7.07], [0.0, 12.49, 6.9], [4.2, 0.09, 9.73], [2.1, 2.0, 9.85], [2.1, 2.1, 12.88], [0.0, 0.0, 12.88], [0.0, 0.0, 15.85], [2.1, 2.1, 15.85], [2.1, 2.1, 18.82], [0.0, 0.0, 18.82], [0.0, 0.0, 21.79], [2.1, 2.1, 21.79], [2.1, 1.92, 24.74], [0.01, 0.05, 24.78], [0.08, 12.24, 27.86], [2.18, 2.28, 27.78], [2.1, 6.47, 7.07], [0.0, 4.08, 6.9], [4.2, 4.3, 9.73], [2.1, 6.2, 9.85], [2.1, 6.31, 12.88], [0.0, 4.2, 12.88], [0.0, 4.2, 15.85], [2.1, 6.31, 15.85], [2.1, 6.31, 18.82], [0.0, 4.2, 18.82], [0.0, 4.2, 21.79], [2.1, 6.31, 21.79], [2.1, 6.15, 24.69], [0.0, 4.27, 24.78], [0.13, 4.14, 27.76], [2.1, 6.39, 27.57], [2.1, 10.68, 7.07], [0.0, 8.29, 6.9], [4.2, 8.5, 9.73], [2.1, 10.41, 9.85], [2.1, 10.51, 12.88], [0.0, 8.41, 12.88], [4.2, 8.41, 15.85], [2.1, 10.51, 15.85], [2.1, 10.51, 18.82], [4.2, 8.41, 18.82], [0.0, 8.41, 21.79], [2.1, 10.51, 21.79], [2.08, 10.31, 24.68], [4.2, 8.46, 24.69], [0.04, 8.27, 28.04], [2.14, 10.43, 27.59], [0.28, 2.16, 41.1], [1.23, 4.6, 41.09], [2.38, 2.82, 40.92], [0.2, 6.94, 40.82], [2.31, 6.36, 40.5], [3.4, 4.53, 39.99], [3.34, 1.95, 39.0], [1.21, 3.25, 38.96], [1.21, 5.63, 38.65], [3.31, 6.89, 38.52], [3.35, 4.22, 37.62], [2.18, 2.35, 37.27], [0.1, 1.91, 36.67], [2.33, 5.93, 36.75], [1.18, 4.11, 36.35], [0.24, 6.56, 36.3], [2.33, 2.31, 34.98], [3.3, 4.73, 34.99], [0.23, 2.92, 34.55], [2.18, 6.92, 34.64], [0.08, 6.5, 34.03], [1.25, 4.63, 33.68], [1.22, 1.93, 32.78], [3.3, 3.21, 32.66], [3.27, 5.57, 32.36], [1.23, 6.89, 32.27], [1.3, 4.16, 31.3], [0.13, 2.33, 30.89], [2.23, 1.79, 30.29], [0.21, 5.88, 30.53], [3.36, 4.09, 29.98], [2.3, 6.52, 30.1], [2.38, 8.46, 41.1], [3.33, 10.91, 41.09], [0.28, 9.13, 40.92], [2.3, 0.63, 40.82], [0.21, 0.06, 40.5], [1.3, 10.84, 39.99], [1.24, 8.25, 39.0], [3.32, 9.55, 38.96], [3.31, 11.93, 38.65], [1.2, 0.59, 38.52], [1.25, 10.53, 37.62], [0.08, 8.65, 37.27], [2.2, 8.22, 36.67], [0.23, 12.24, 36.75], [3.28, 10.42, 36.35], [2.34, 0.25, 36.3], [0.24, 8.62, 34.99], [1.19, 11.04, 35.0], [2.34, 9.23, 34.56], [0.08, 0.63, 34.63], [2.18, 0.2, 34.03], [3.34, 10.94, 33.69], [3.32, 8.23, 32.81], [1.2, 9.51, 32.67], [1.17, 11.87, 32.37], [3.31, 0.62, 32.26], [3.4, 10.47, 31.33], [2.22, 8.65, 30.9], [0.11, 8.1, 30.38], [2.32, 12.19, 30.54], [1.23, 10.41, 30.01], [0.2, 0.2, 30.12]], "relaxed_positions_A": [[2.1, 2.27, 7.07], [0.0, 12.49, 6.9], [4.2, 0.09, 9.73], [2.1, 2.0, 9.85], [2.1, 2.1, 12.88], [0.0, 0.0, 12.88], [0.0, 0.0, 15.85], [2.1, 2.1, 15.85], [2.1, 2.1, 18.82], [0.0, 0.0, 18.82], [0.0, 0.0, 21.79], [2.1, 2.1, 21.79], [2.06, 1.93, 24.69], [-0.01, -0.01, 24.72], [0.09, 12.27, 27.84], [2.11, 2.2, 27.74], [2.1, 6.47, 7.07], [0.0, 4.08, 6.9], [4.2, 4.3, 9.73], [2.1, 6.2, 9.85], [2.1, 6.31, 12.88], [0.0, 4.2, 12.88], [0.0, 4.2, 15.85], [2.1, 6.31, 15.85], [2.1, 6.31, 18.82], [0.0, 4.2, 18.82], [0.0, 4.2, 21.79], [2.1, 6.31, 21.79], [2.04, 6.16, 24.67], [-0.02, 4.2, 24.74], [0.03, 4.06, 27.78], [2.06, 6.34, 27.56], [2.1, 10.68, 7.07], [0.0, 8.29, 6.9], [4.2, 8.5, 9.73], [2.1, 10.41, 9.85], [2.1, 10.51, 12.88], [0.0, 8.41, 12.88], [4.2, 8.41, 15.85], [2.1, 10.51, 15.85], [2.1, 10.51, 18.82], [4.2, 8.41, 18.82], [0.0, 8.41, 21.79], [2.1, 10.51, 21.79], [2.04, 10.32, 24.68], [4.18, 8.4, 24.68], [0.02, 8.24, 28.05], [2.13, 10.42, 27.58], [0.29, 2.16, 41.13], [1.24, 4.61, 41.12], [2.39, 2.82, 40.95], [0.22, 6.94, 40.85], [2.32, 6.37, 40.53], [3.42, 4.54, 40.02], [3.35, 1.95, 39.03], [1.23, 3.25, 39.0], [1.22, 5.63, 38.68], [3.32, 6.9, 38.55], [3.37, 4.23, 37.65], [2.2, 2.35, 37.3], [0.11, 1.92, 36.7], [2.35, 5.93, 36.78], [1.2, 4.12, 36.38], [0.26, 6.56, 36.33], [2.35, 2.32, 35.0], [3.32, 4.74, 35.01], [0.25, 2.92, 34.56], [2.2, 6.93, 34.66], [0.11, 6.5, 34.05], [1.27, 4.62, 33.69], [1.24, 1.94, 32.78], [3.32, 3.22, 32.67], [3.29, 5.58, 32.37], [1.26, 6.88, 32.27], [1.31, 4.15, 31.32], [0.14, 2.32, 30.88], [2.24, 1.78, 30.27], [0.23, 5.88, 30.53], [3.37, 4.08, 30.04], [2.3, 6.52, 30.09], [2.39, 8.47, 41.13], [3.34, 10.91, 41.12], [0.29, 9.13, 40.95], [2.32, 0.63, 40.85], [0.22, 0.06, 40.53], [1.31, 10.84, 40.02], [1.25, 8.26, 39.03], [3.33, 9.56, 39.0], [3.32, 11.94, 38.68], [1.22, 0.59, 38.55], [1.26, 10.53, 37.65], [0.1, 8.66, 37.3], [2.21, 8.22, 36.7], [0.24, 12.24, 36.78], [3.3, 10.42, 36.38], [2.36, 0.26, 36.33], [0.26, 8.63, 35.02], [1.21, 11.05, 35.02], [2.35, 9.23, 34.57], [0.11, 0.64, 34.64], [2.21, 0.19, 34.05], [3.37, 10.94, 33.69], [3.35, 8.23, 32.83], [1.22, 9.52, 32.67], [1.19, 11.88, 32.39], [3.32, 0.63, 32.25], [3.43, 10.45, 31.34], [2.24, 8.63, 30.91], [0.13, 8.09, 30.41], [2.33, 12.18, 30.55], [1.27, 10.39, 30.01], [0.22, 0.18, 30.14]], "largest_force_eV_per_A": 0.018}, "notes_on_the_results": {"warnings": ["The Fermi level has reached r²SCAN's own valence band, whose carriers hold it back, so the barriers are less sure. The edges are read just behind the relaxed atoms.", "A negative barrier's size isn't reliable, since the edges were corrected after the charge had settled, and the k-mesh misses the band's extremum. It means that there is little or no barrier, and that the other is about the gap."]}, "run_times": ["structure search with the learned potential PET-MAD and D3 (112 atoms): 253 s on 16 vCPUs (AMD EPYC).", "r²SCAN+rVV10 potentials and edges of a bulk crystal in our DFT code (2 atoms): 3 s on 16 vCPUs (AMD EPYC).", "HSE06 band edges of a bulk crystal in our DFT code (2 atoms): 5 s on 16 vCPUs (AMD EPYC).", "r²SCAN+rVV10 relaxation of a slab in our DFT code, 3 runs (48 to 112 atoms): 85 to 294 s each on 16 vCPUs (AMD EPYC, Intel Xeon).", "r²SCAN+rVV10 single point of a slab in our DFT code, 3 runs (48 to 112 atoms): 126 to 390 s each on 16 vCPUs (AMD EPYC, Intel Xeon)."]}